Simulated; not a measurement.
{"property": "segregation of a dopant, solute or vacancy to a planar fault", "host": "CdS", "host_structure": "wurtzite", "fault": "I2 stacking fault on (0 0 0 1)", "guest": "Co on a site of Cd, neutral", "series": ["Guests on sites of Cd at the I2 stacking fault on (0 0 0 1) in wurtzite CdS"], "definition": "A segregation energy is that of the cell with the guest at a site, less that with it at the reference, 13.1 Å from the fault's middle. A negative one means that the fault binds the guest. The record is for this charge alone, which needn't be the stable one.", "method": "r²SCAN, with plane waves and PAW, in a fixed periodic cell of 192 sites, in which the faults lie 27 Å apart and the guest 14.4 Å from its images. The learned potential PET-MAD, which knows no charge, relaxed 20 starts, with the guest or its neighbours pushed off each site. r²SCAN relaxed every atom, from each ideal site, shaken and without symmetry. The plane waves faded out smoothly about a cutoff of 510 eV, with Gaussian smearing of 0.01 eV, and energies are taken to zero width. The k-mesh was 2×2×1, shifted off Γ. The DFT code's search for lower electronic states ran on each final structure, and included magnetic ones. HSE06 and PBEsol repeated the main sites as single points on r²SCAN's structures, at 390 and 390 eV. The structures were scaled by 0.991 for PBEsol, which brings the pure host to that functional's own volume. There is no spin–orbit coupling, and no vibration or temperature. Neighbours are listed out to 3.10 Å, or to 1.22 times the nearest one's distance if that is more.", "known_errors": "No segregation energy has been checked against a measurement. Wider or longer cells moved ten guests' energies by 0.003 eV (3%) on average, and at most by 0.019. A search with about three times the starts, and harder shakes, changed one of 32 cases drawn at random by over 0.01 eV: an interstitial H, by 0.08. None of those guests had a lone pair.", "segregation_energy_on_the_site_nearest_the_fault's_middle_eV": {"r2SCAN": -0.015, "HSE06": -0.007, "PBEsol": -0.025}, "agreement": "A method is within 0.01 of zero, so the sign is unsure. They span 0.018, or 115% of their mean size.", "sites": [{"height_ang": 0.42, "segregation_energy_eV": {"r2SCAN": -0.015, "HSE06": -0.007, "PBEsol": -0.025}, "r2SCAN": {"without_the_guest": {"stacking": "cubic", "neighbours_ang": "3 S at 2.545, 1 S at 2.550", "bader_charge_e": 0.94}, "neighbours_ang": "2 S at 2.332, 2 S at 2.335", "move_off_the_site_ang": 0.01, "bader_charge_e": 0.98, "moment_muB": 2.5, "gap_on_a_mesh_that_misses_the_band_edges_eV": 2.04}}, {"height_ang": -2.97, "segregation_energy_eV": {"r2SCAN": -0.015, "HSE06": -0.01, "PBEsol": -0.023}, "r2SCAN": {"without_the_guest": {"stacking": "cubic", "neighbours_ang": "3 S at 2.544, 1 S at 2.550", "bader_charge_e": 0.94}, "neighbours_ang": "4 S at 2.333", "move_off_the_site_ang": 0.01, "bader_charge_e": 0.99, "moment_muB": 2.5, "gap_on_a_mesh_that_misses_the_band_edges_eV": 2.04}}, {"height_ang": 3.8, "segregation_energy_eV": {"r2SCAN": -0.002}, "r2SCAN": {"without_the_guest": {"stacking": "hexagonal", "neighbours_ang": "4 S at 2.547", "bader_charge_e": 0.94}, "neighbours_ang": "4 S at 2.336", "move_off_the_site_ang": 0.0, "bader_charge_e": 0.99, "moment_muB": 2.5, "gap_on_a_mesh_that_misses_the_band_edges_eV": 2.04}}, {"height_ang": 10.57, "segregation_energy_eV": {"r2SCAN": 0.0}, "r2SCAN": {"without_the_guest": {"stacking": "hexagonal", "neighbours_ang": "4 S at 2.546", "bader_charge_e": 0.95}, "neighbours_ang": "3 S at 2.334, 1 S at 2.339", "move_off_the_site_ang": 0.0, "bader_charge_e": 0.99, "moment_muB": 2.5, "gap_on_a_mesh_that_misses_the_band_edges_eV": 2.04}}, {"height_ang": -13.12, "role": "the reference", "stands_at_eV": 0.0, "r2SCAN": {"without_the_guest": {"stacking": "hexagonal", "neighbours_ang": "4 S at 2.546", "bader_charge_e": 0.95}, "neighbours_ang": "3 S at 2.334, 1 S at 2.339", "move_off_the_site_ang": 0.0, "bader_charge_e": 0.99, "moment_muB": 2.5, "gap_on_a_mesh_that_misses_the_band_edges_eV": 2.04}}], "change_in_the_fault's_energy_for_each_percent_of_those_sites_mJ_per_m2": {"about": "It's an estimate for dilute guests spread at random, with no segregation. One part sums the energies on the 3 atomic planes of Cd nearest the fault, and is uncertain by about 0.2, from the reference alone. The other is from the fault's own stress, as each per cent changes the lattice by −0.102%, taken as alike along all axes.", "r2SCAN": -0.6, "its_parts": {"from_the_sites": -0.3, "from_the_lattice": -0.2}}, "relaxation_volume_at_the_reference_from_the_cell's_pressure_r2SCAN_ang3": -15.5, "clean_fault_r2SCAN": {"energy_mJ_per_m2": 12.5, "expansion_along_the_normal_ang": 0.011, "volume_for_each_site_ang3": 25.41}, "perfect_crystal_r2SCAN": {"space_group": "P6_3mc (186)", "unstrained_cell_to_which_the_indices_refer": {"a_ang": 4.164, "b_ang": 4.164, "c_ang": 6.765, "alpha": 90.0, "beta": 90.0, "gamma": 120.0}, "bulk_modulus_at_fixed_shape_and_sites_GPa": 60, "unstrained_gap_eV": 1.64}, "structures_r2SCAN": {"about": "The atoms are those nearest the guest, in Å from it, with z along the fault's normal.", "cell_ang": [[12.492, -7.212, 0.0], [0.0, 14.424, 0.0], [-2.082, -1.202, 27.071]], "at_a_height_of_0.42_ang": ["Co 0.000 0.000 0.000", "S -0.001 -0.001 2.330", "S 0.000 2.204 -0.770", "S -1.909 -1.103 -0.769", "S 1.909 -1.103 -0.770", "Cd 2.045 1.179 3.323", "Cd -2.046 1.179 3.323", "Cd -0.001 -2.363 3.323", "Cd -0.001 2.363 -3.330", "Cd -2.048 -1.183 -3.329", "Cd 2.047 -1.183 -3.330", "Cd 2.048 3.550 -0.013", "Cd 4.099 -0.003 -0.013", "Cd -4.099 -0.003 -0.013", "Cd -2.049 3.550 -0.013", "Cd -2.051 -3.550 -0.013", "Cd 2.050 -3.550 -0.013"], "at_the_reference": ["Co 0.000 0.000 0.000", "S 1.910 1.103 -0.763", "S 0.000 -2.206 -0.763", "S -1.911 1.103 -0.763", "S 0.000 0.000 2.339", "Cd 2.048 1.183 -3.322", "Cd 0.000 -2.365 -3.322", "Cd -2.049 1.183 -3.322", "Cd 2.044 1.180 3.331", "Cd 0.000 -2.360 3.331", "Cd -2.043 1.180 3.331", "Cd 2.047 3.551 -0.005", "Cd 4.099 -0.002 -0.005", "Cd -2.052 -3.549 -0.005", "Cd 2.051 -3.549 -0.004", "Cd -4.100 -0.002 -0.005", "Cd -2.049 3.551 -0.005", "S -0.001 0.000 -4.243"]}, "run_times": ["r²SCAN relaxation of the perfect crystal, in the DFT code (4 atoms): 13 s on 8 vCPUs (AMD EPYC).", "r²SCAN relaxation of a fault, with single points of it and of the perfect crystal, in the DFT code (16 atoms): 48 s on 16 vCPUs (AMD EPYC).", "a search of a guest's sites and forms on the learned potential PET-MAD (192 atoms): 81 s on 16 vCPUs (AMD EPYC).", "r²SCAN runs of the wide cell without a guest, in the DFT code, 2 runs (192 atoms): 62 to 212 s each on 16 vCPUs (AMD EPYC, Intel Xeon).", "r²SCAN relaxation and single point of a guest at one site, in the DFT code, 5 runs (192 atoms): 2,522 to 5,937 s each on 16 vCPUs (Intel Xeon).", "HSE06 single points on r²SCAN's structures, in the DFT code (192 atoms): 133 s on one H100.", "PBEsol search for the perfect crystal's volume, in the DFT code (4 atoms): 5 s on 8 vCPUs (AMD EPYC).", "PBEsol single points on r²SCAN's structures, in the DFT code, 3 runs (192 atoms): 432 to 570 s each on 16 vCPUs (AMD EPYC 9755, Intel Xeon 6975P-C)."]}